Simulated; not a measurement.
{"series": "Paramagnetic pairs with As on a site of N in wurtzite GaN, at the charge 0", "what_changes": "its partner (a small v is a vacancy)", "about": "These values are gathered from the members' own records, and the series may have further members that aren't given here. A pair of members is compared in the methods that have both. The methods disagree on it if two put it in opposite orders, each by more than any stated margin, and it's otherwise too close to tell if one is within that margin. Signs are counted likewise. A percentage is null where the mean size is within the margin. Agreement between methods doesn't show that they're right.", "quantities": [{"quantity": "the principal hyperfine coupling of ⁶⁹Ga, for the shell and along the axis where it's largest in HSE06, in MHz", "methods_and_checks": ["These are calculated by DFT in VASP, in HSE06, a dielectric-dependent PBE0, r²SCAN and PBEsol, all at HSE06's static structure, with no spin–orbit coupling. Even in the hybrids, a small isotropic part can be off by tens of per cent or more for that reason, as each record's tests on radicals show. Each cell has one k-point. For the same spin density a coupling goes as 1/S. Against measured couplings, HSE06's median error in size was 7% for nuclei other than transition-metal guests' own, which passed our check, and 39% for those, which missed it: d³ and d⁵ ions were too small, and the d⁷ and d⁸ ions of Co, Ni and Cu too large."], "members": [{"member": "Be_Ga, S = 1/2", "HSE06": -43.5, "DD-PBE0": -41.9, "r²SCAN": -43.9, "PBEsol": -30.8}, {"member": "Ca_Ga, S = 1/2", "HSE06": -54.5, "DD-PBE0": -52.3, "r²SCAN": -51.4, "PBEsol": -39.9}, {"member": "Cd_Ga, S = 1/2", "HSE06": -50.7, "DD-PBE0": -48.1, "r²SCAN": -48.3, "PBEsol": -36.2}, {"member": "F_i, S = 1/2", "note": "never the lowest charge", "HSE06": 190.0, "DD-PBE0": 188.0, "PBEsol": 204.0}, {"member": "Fe_Ga, S = 5/2", "HSE06": 9.4, "DD-PBE0": 10.3, "r²SCAN": 11.0, "PBEsol": 14.2}, {"member": "H_i, S = 1/2", "note": "never the lowest charge", "HSE06": 2556.0, "DD-PBE0": 2502.0, "r²SCAN": 2514.0, "PBEsol": 2154.0}, {"member": "Mg_Ga, S = 1/2", "HSE06": -43.3, "DD-PBE0": -41.4, "r²SCAN": -42.1, "PBEsol": -29.6}, {"member": "Mn_Ga, S = 2", "HSE06": 18.8, "DD-PBE0": 20.0, "r²SCAN": 22.6, "PBEsol": 25.4}, {"member": "Zn_Ga, S = 1/2", "HSE06": -46.0, "DD-PBE0": -43.7, "r²SCAN": -44.0, "PBEsol": -31.5}, {"member": "v_N, S = 1/2", "HSE06": 1120.0, "DD-PBE0": 1111.0, "r²SCAN": 1134.0, "PBEsol": 1071.0}]}, {"quantity": "the principal hyperfine coupling of ¹⁴N, for the shell and along the axis where it's largest in HSE06, in MHz", "methods_and_checks": ["These are calculated by DFT in VASP, in HSE06, a dielectric-dependent PBE0, r²SCAN and PBEsol, all at HSE06's static structure, with no spin–orbit coupling. Even in the hybrids, a small isotropic part can be off by tens of per cent or more for that reason, as each record's tests on radicals show. Each cell has one k-point. For the same spin density a coupling goes as 1/S. Against measured couplings, HSE06's median error in size was 7% for nuclei other than transition-metal guests' own, which passed our check, and 39% for those, which missed it: d³ and d⁵ ions were too small, and the d⁷ and d⁸ ions of Co, Ni and Cu too large."], "members": [{"member": "Be_Ga, S = 1/2", "HSE06": 19.4, "DD-PBE0": 18.8, "r²SCAN": 21.7, "PBEsol": 16.7}, {"member": "Ca_Ga, S = 1/2", "HSE06": 14.4, "DD-PBE0": 14.0, "r²SCAN": 16.0, "PBEsol": 12.6}, {"member": "Cd_Ga, S = 1/2", "HSE06": 12.8, "DD-PBE0": 12.4, "r²SCAN": 14.4, "PBEsol": 11.0}, {"member": "F_i, S = 1/2", "note": "never the lowest charge", "HSE06": 26.8, "DD-PBE0": 26.0, "r²SCAN": 29.8, "PBEsol": 23.5}, {"member": "Fe_Ga, S = 5/2", "HSE06": 6.21, "DD-PBE0": 6.09, "r²SCAN": 7.44, "PBEsol": 5.22}, {"member": "H_i, S = 1/2", "note": "never the lowest charge", "HSE06": 79.5, "DD-PBE0": 77.0, "r²SCAN": 78.0, "PBEsol": 64.9}, {"member": "Mg_Ga, S = 1/2", "HSE06": 14.3, "DD-PBE0": 14.0, "r²SCAN": 16.3, "PBEsol": 12.7}, {"member": "Mn_Ga, S = 2", "HSE06": 2.05, "DD-PBE0": 1.86, "r²SCAN": 2.06, "PBEsol": 1.31}, {"member": "Zn_Ga, S = 1/2", "HSE06": 15.4, "DD-PBE0": 14.9, "r²SCAN": 17.1, "PBEsol": 13.1}, {"member": "v_N, S = 1/2", "HSE06": 37.5, "DD-PBE0": 36.8, "r²SCAN": 39.6, "PBEsol": 34.1}], "agreement": {"margin": 1.0, "all methods": {"on_each_member's_sign": {"agree": 10, "disagree": 0}, "on_each_pair's_order": {"agree": 42, "disagree": 0, "too_close_to_tell": 3}}, "DD-PBE0 against HSE06": {"on_each_member's_sign": {"agree": 10, "disagree": 0}, "on_each_pair's_order": {"agree": 42, "disagree": 0, "too_close_to_tell": 3}, "mean_difference": -0.651, "mean_absolute_difference_as_percent_of_the_mean_size": 2.9, "mean_absolute_difference_in_changes_between_members_as_percent_of_their_mean_size": 2.8}, "r²SCAN against HSE06": {"on_each_member's_sign": {"agree": 10, "disagree": 0}, "on_each_pair's_order": {"agree": 42, "disagree": 0, "too_close_to_tell": 3}, "mean_difference": 1.4, "mean_absolute_difference_as_percent_of_the_mean_size": 7.5, "mean_absolute_difference_in_changes_between_members_as_percent_of_their_mean_size": 6.2}, "PBEsol against HSE06": {"on_each_member's_sign": {"agree": 10, "disagree": 0}, "on_each_pair's_order": {"agree": 42, "disagree": 0, "too_close_to_tell": 3}, "mean_difference": -3.32, "mean_absolute_difference_as_percent_of_the_mean_size": 14.6, "mean_absolute_difference_in_changes_between_members_as_percent_of_their_mean_size": 15.3}}}]}